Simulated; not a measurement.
{"series": "Interstitial S at the dislocations of Ta", "what_changes": "the dislocation", "about": "These values are gathered from the members' own records, and the series may have further members that aren't given here. A pair of members is compared in the methods that have both. The methods disagree on it if two put it in opposite orders, each by more than any stated margin, and it's otherwise too close to tell if one is within that margin. Signs are counted likewise. A percentage is null where the mean size is within the margin. Agreement between methods doesn't show that they're right.", "quantities": [{"quantity": "the binding energy at the best place found, in eV (positive for attraction)", "methods_and_checks": ["Plane-wave PAW DFT, on periodic arrays of dislocations 1 to 4 nm apart. PBEsol relaxed the structures, or RPBE those of Fe, Co and Ni, and the other methods are single points. This kind of calculation narrowly missed its check against measurements. r²SCAN gave 9 of 13 bindings within a factor of 1.5 (median error 18%), while H in Al, N in Fe, O in Ta and Ag in Al were 36 to 70% too weak. Differences between like cases had 13 of 16 signs right, but a median error of 53%, where 50% was allowed. That covers only the hosts Al, Fe, Ni, Cu, Ag, Ta and W."], "members": [{"member": "1/2⟨111⟩ 71° mixed dislocation", "PBEsol": 1.59, "r²SCAN": 1.44, "RPBE": 1.42}, {"member": "1/2⟨111⟩ edge dislocation", "PBEsol": 1.57, "r²SCAN": 1.4, "RPBE": 1.37}, {"member": "1/2⟨111⟩ screw dislocation", "PBEsol": 0.83, "r²SCAN": 0.75, "RPBE": 0.78}, {"member": "⟨100⟩ edge dislocation", "PBEsol": 2.85, "r²SCAN": 2.73, "RPBE": 2.58}], "agreement": {"margin": 0.03, "all methods": {"on_each_member's_sign": {"agree": 4, "disagree": 0}, "on_each_pair's_order": {"agree": 5, "disagree": 0, "too_close_to_tell": 1}}, "r²SCAN against PBEsol": {"on_each_member's_sign": {"agree": 4, "disagree": 0}, "on_each_pair's_order": {"agree": 5, "disagree": 0, "too_close_to_tell": 1}, "mean_difference": -0.13, "mean_absolute_difference_as_percent_of_the_mean_size": 7.6, "mean_absolute_difference_in_changes_between_members_as_percent_of_their_mean_size": 4.9}, "RPBE against PBEsol": {"on_each_member's_sign": {"agree": 4, "disagree": 0}, "on_each_pair's_order": {"agree": 5, "disagree": 0, "too_close_to_tell": 1}, "mean_difference": -0.173, "mean_absolute_difference_as_percent_of_the_mean_size": 10.1, "mean_absolute_difference_in_changes_between_members_as_percent_of_their_mean_size": 11.3}}}]}